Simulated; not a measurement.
{"solid": "VBr3", "about": "A crystal that was calculated as a possible film or rival in conductors' atomic layer deposition. It may be unstable, or no solid at these temperatures. It was relaxed from a database's structure, with no shaking. At least one start is another compound's, with an element replaced. No other forms were searched, so this needn't be the lowest or the usual one.", "method": "Plane-wave PAW DFT, with no Hubbard U or spin–orbit coupling. rev-vdW-DF2 made the structures, and the other functionals are single points on those. Each energy had a search for lower electronic states, and is extrapolated to no smearing. optB88-vdW is close kin to rev-vdW-DF2, so their agreement shows little, and RPBE has no dispersion, which leaves layered and molecular crystals strained or unbound. Every functional's thermal terms come from rev-vdW-DF2's harmonic phonons (by phonopy), at a fixed volume, with no electronic, magnetic or configurational entropy. Melting, sublimation and other changes of phase are ignored.", "lab_check": "This sort of solid hasn't been checked against measurements here.", "formation_in_eV_an_atom": {"from": "solid V and Br₂ as an ideal gas at 1 bar", "static_energy": {"rev-vdW-DF2": -1.128, "r²SCAN+rVV10": -1.402, "optB88-vdW": -1.215, "RPBE": -0.873}, "agreement_on_that": "The methods agree on the sign, and range over 0.53 eV an atom, or 46% of their mean.", "enthalpy_at_298_K": {"rev-vdW-DF2": -1.113, "r²SCAN+rVV10": -1.388, "optB88-vdW": -1.2, "RPBE": -0.858}, "free_energy_at_200_°C": {"rev-vdW-DF2": -0.826, "r²SCAN+rVV10": -1.1, "optB88-vdW": -0.913, "RPBE": -0.571}, "free_energy_at_300_°C": {"rev-vdW-DF2": -0.767, "r²SCAN+rVV10": -1.041, "optB88-vdW": -0.854, "RPBE": -0.512}, "free_energy_at_400_°C": {"rev-vdW-DF2": -0.709, "r²SCAN+rVV10": -0.983, "optB88-vdW": -0.796, "RPBE": -0.454}}, "in_rev-vdW-DF2": {"space_group": "R-3 (148)", "volume_in_Å³_an_atom": 26.83, "shortest_distances_in_Å": {"Br–V": 2.53}, "structure": {"cell": {"a_Å": 7.141, "b_Å": 7.141, "c_Å": 7.141, "alpha": 52.899, "beta": 52.899, "gamma": 52.899}, "fractional_positions": "V 0.1667 0.1667 0.1667; V 0.8333 0.8333 0.8333; Br 0.4210 0.7700 0.0713; Br 0.0713 0.4210 0.7700; Br 0.7700 0.0713 0.4210; Br 0.9287 0.5790 0.2300; Br 0.2300 0.9287 0.5790; Br 0.5790 0.2300 0.9287"}, "phonons": {"atoms_in_the_supercell": 32, "highest_in_cm⁻¹_with_no_LO–TO_splitting": 260, "zero_point_energy_in_eV_an_atom": 0.024, "entropy_at_298_K_in_J/K_a_mole_of_formula_units": 163.6}}, "Kohn–Sham_gap_in_eV_on_the_k-mesh,_which_can_miss_the_band_edges_or_a_crossing": {"rev-vdW-DF2": 0.0, "r²SCAN+rVV10": 0.54, "optB88-vdW": 0.0, "RPBE": 0.0}, "moments_in_μB": {"rev-vdW-DF2": {"largest_on_an_atom": 1.95, "net_a_formula_unit": 2.0}, "r²SCAN+rVV10": {"largest_on_an_atom": 1.92, "net_a_formula_unit": 2.0}, "optB88-vdW": {"largest_on_an_atom": 1.95, "net_a_formula_unit": 2.0}, "RPBE": {"largest_on_an_atom": 1.96, "net_a_formula_unit": 2.0}}, "doubts": ["Only collinear magnetic orders that fit this cell were searched. Without a U these functionals describe such a salt's open d shells poorly."], "run_times": ["rev-vdW-DF2 relaxation of a crystal (8 atoms): 11 s on 16 vCPUs (AMD EPYC).", "rev-vdW-DF2 single point, with a search for lower electronic states (8 atoms): 22 s on 16 vCPUs (Intel Xeon).", "r²SCAN+rVV10 single point, with a search for lower electronic states (8 atoms): 116 s on 16 vCPUs (AMD EPYC).", "optB88-vdW single point, with a search for lower electronic states (8 atoms): 167 s on 16 vCPUs (Intel Xeon).", "RPBE single point, with a search for lower electronic states (8 atoms): 17 s on 16 vCPUs (AMD EPYC).", "rev-vdW-DF2 forces for phonopy's finite displacements, in the DFT code (32 atoms): 166 s on 16 vCPUs (AMD EPYC)."]}